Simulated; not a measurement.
{"formula": "Tl2CaP4O12", "space_group": "I-4", "property": "band gap", "method": {"name": "HSE06, without phonons or spin–orbit coupling, but for the values that name the coupling", "program": "dft", "known_error": "In our tests on 56 compounds of Tl, Pb or Bi, HSE06 without spin–orbit coupling missed the measured gap by 0.5 eV on average, and was usually too wide."}, "notes": ["HSE06's band edges were sought on its k-mesh, at points where the ground state's bands lie at or near their edges, and where its own levels pointed to a narrower gap. So a place that symmetry doesn't fix is usually taken from those bands, and is only rough.", "The change that spin–orbit coupling makes to the gap is from HSE06 made self-consistent with it.", "In our tests on 16 gaps under 4 eV, HSE06 with the coupling was 0.2 eV narrower than measured on average, and it can be 1 eV narrower in an ionic crystal.", "Coordinates of k are in the reciprocal axes of the conventional cell."], "values": {"band_gap_eV": 5.55, "gap_type": "indirect", "valence_top_at": "Γ", "conduction_bottom_at": "near k = (0.67, 0, 0)", "least_direct_gap_eV": 5.87, "least_direct_gap_at": "near k = (0.04, 0.57, 0)", "band_gap_with_spin_orbit_eV": 5.17, "least_direct_gap_with_spin_orbit_eV": 5.47}, "structure": {"cell": {"a": 7.527, "c": 9.937}, "sites": [["Tl", "4e", 0, 0, 0.1675], ["Ca", "2c", 0, 0.5, 0.25], ["P", "8g", 0.1586, 0.2137, 0.5308], ["O", "8g", 0.0488, 0.8108, 0.5709], ["O", "8g", 0.1206, 0.6801, 0.0483], ["O", "8g", 0.1828, 0.7407, 0.342]], "relaxed_in": "r²SCAN", "starting_structure": "a guess, made by putting other elements into another crystal's structure, and relaxing or resizing it with learned potentials"}, "ground_state": {"method": "r²SCAN", "program": "dft", "energy_above_hull_meV_per_atom": 0, "band_gap_eV": 4.91, "band_gap_with_spin_orbit_eV": 4.5, "magnetic_order": "none"}, "run_times": {"this_property": ["HSE06 single point with band energies, 2 runs (19 atoms, 16 k-points): 18 s (bands at 3 k-points) and 43 s (bands at 4 k-points) on 16 vCPUs (Intel Xeon).", "HSE06+SOC single point with band energies (19 atoms, 16 k-points, bands at 3 k-points): 98 s on 16 vCPUs (AMD EPYC).", "Together these used 42 vCPU-minutes."]}}